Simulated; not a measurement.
{"formula": "Cs2LiCuH4", "space_group": "Fddd", "property": "effective masses", "method": {"name": "r²SCAN without spin–orbit coupling or phonons, as the bare bands' conductivity masses, averaged over each edge's carriers at 300 K", "program": "The DFT code and BoltzTraP2 26.3.1", "known_error": "In our tests against HSE06 with spin–orbit coupling, r²SCAN's mean masses were 8% off for the electrons of 12 semiconductors and 13% off for the holes of nine, which were mostly too light."}, "notes": ["A carrier's mass is the harmonic mean over directions.", "The distance to the next band is the least at one k-point, among the states within 0.1 eV of the edge.", "Coordinates of k are in the reciprocal axes of the conventional cell.", "The remaining notes are on the crystal's structure and ground state.", "The gap in r²SCAN is typically 20 to 30% too narrow, by our tests."], "structure": {"origin_choice": 2, "cell": {"a": 4.782, "b": 12.098, "c": 21.98}, "sites": [["Cs", "16g", 0.125, 0.125, 0.298], ["Li", "8a", 0.125, 0.125, 0.125], ["Cu", "8b", 0.125, 0.125, 0.625], ["H", "32h", 0.0912, 0.2965, 0.8348]], "relaxed_in": "r²SCAN", "starting_structure": "a guess, made by putting other elements into another crystal's structure, and relaxing or resizing it with learned potentials"}, "values": {"electron_mass_mₑ": 0.44, "electron_masses_by_direction_mₑ": {"along a": 0.4, "along b": 0.44, "along c": 0.5}, "electron_density_of_states_mass_mₑ": 0.69, "effective_density_of_conduction_states_at_300_K_per_cm3": 1.4e+19, "conduction_bottom_at": "near k = (0.48, 0, 0)", "distance_to_the_next_conduction_band_eV": 0.9, "hole_mass_mₑ": 1.7, "hole_masses_by_direction_mₑ": {"along a": 0.86, "along b": 2.3, "along c": 6.2}, "hole_density_of_states_mass_mₑ": 2.9, "effective_density_of_valence_states_at_300_K_per_cm3": 1.3e+20, "valence_top_at": "near k = (0.48, 0, 0)", "distance_to_the_next_valence_band_eV": 0.0}, "ground_state": {"method": "r²SCAN", "program": "dft", "energy_above_hull_meV_per_atom": 0, "magnetic_order": "none"}, "run_times": {"this_property": ["r²SCAN single point with band energies, 6 runs (16 atoms, 40 k-points): from 6 s (bands at 42 k-points) to 12 s (bands at 83 k-points) on 16 vCPUs, summing to 59 s.", "r²SCAN single point with band energies (16 atoms, 40 k-points, bands at 1 k-point): 9 s on 4 vCPUs (Intel Xeon).", "BoltzTraP2, band interpolation and Boltzmann transport (16 atoms, 6 bands, 538 irreducible k-points): 11 s on 4 vCPUs (Intel Xeon).", "Together these used 17 vCPU-minutes."]}}